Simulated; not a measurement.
{"series": "Wet etching by H₃O⁺ (hydrolysis), with 4 further water molecules: Si–OSiH₃, with F or OSiH₃ on the centre", "what_changes": "the number of OSiH₃ groups on the centre", "about": "These values are gathered from the members' own records, and the series may have further members that aren't given here. A pair of members is compared in the methods that have both. The methods disagree on it if two put it in opposite orders, each by more than any stated margin, and it's otherwise too close to tell if one is within that margin. Signs are counted likewise. A percentage is null where the mean size is within the margin. Agreement between methods doesn't show that they're right.", "quantities": [{"quantity": "the free-energy barrier at 25 °C, in kJ/mol, as the largest rise from the separate reactants, their complex or an intermediate", "methods_and_checks": ["Each cluster is a free molecule, whose name gives the bond that breaks after a dash, or as atoms 1 and 2 of its SMILES, and one step's rate isn't a film's etch rate. The functionals' values are def2-TZVPD single points by PySCF 2.15.1, in SMD water unless another continuum is named, on B3LYP-D4's structures, which a learned potential proposed, and with B3LYP-D4's vibrations. Any CCSD(T) is Psi4 1.11's DLPNO, with MP2's correction to the basis limit and ωB97M-V's solvation. The separate reactants are the cluster alone, and the etchant with its waters, each at 1 mol/L but for water, which is pure. Every method's barrier is along the path whose top is the lowest found by ωB97M-V, though it may start from a minimum beside that path, and every method's highest free energy is on that same path, which needn't be the lowest by the other methods. These calculations missed their check against measurements. ωB97M-V's barriers are 13 kJ/mol (17%) off on average for molecules in water, and order 49 of 53 clearly different pairs rightly, but its differences are about as far off as the measured ones are large. Against films' etch rates it's 27 kJ/mol (30%) off for Si, Ge and their compounds, and 44 (54%) too low for metals' oxides. It orders only 24 of 35 clear pairs of films rightly, and wrongly makes nitride faster than silica in dilute HF, and Ge slower than Si in H₂O₂.", "H₃O⁺ has to stay beside the bond, and one of its own few waters attacks, so its barrier is probably higher than in a bath. ", "Water's own path also runs in such a bath, so a barrier above water's doesn't mean that this etchant slows the step."], "members": [{"member": "SiF₃–OSiH₃", "note": "Associative.", "PBE0-D3(BJ)": 53.9, "r²SCAN-D4": 45.5, "LC-ωPBE-D3(BJ)": 53.7, "CCSD(T)": 66.9, "ωB97M-V in C-PCM": 68.6}, {"member": "Si(OSiH₃)F₂–OSiH₃", "note": "Associative.", "ωB97M-V": 65.1, "PBE0-D3(BJ)": 65.5, "r²SCAN-D4": 62.3, "LC-ωPBE-D3(BJ)": 66.2, "ωB97M-V in C-PCM": 78.7}]}, {"quantity": "the path's highest free energy above the separate reactants at 25 °C, in kJ/mol", "methods_and_checks": ["Each cluster is a free molecule, whose name gives the bond that breaks after a dash, or as atoms 1 and 2 of its SMILES, and one step's rate isn't a film's etch rate. The functionals' values are def2-TZVPD single points by PySCF 2.15.1, in SMD water unless another continuum is named, on B3LYP-D4's structures, which a learned potential proposed, and with B3LYP-D4's vibrations. Any CCSD(T) is Psi4 1.11's DLPNO, with MP2's correction to the basis limit and ωB97M-V's solvation. The separate reactants are the cluster alone, and the etchant with its waters, each at 1 mol/L but for water, which is pure. Every method's barrier is along the path whose top is the lowest found by ωB97M-V, though it may start from a minimum beside that path, and every method's highest free energy is on that same path, which needn't be the lowest by the other methods. These calculations missed their check against measurements. ωB97M-V's barriers are 13 kJ/mol (17%) off on average for molecules in water, and order 49 of 53 clearly different pairs rightly, but its differences are about as far off as the measured ones are large. Against films' etch rates it's 27 kJ/mol (30%) off for Si, Ge and their compounds, and 44 (54%) too low for metals' oxides. It orders only 24 of 35 clear pairs of films rightly, and wrongly makes nitride faster than silica in dilute HF, and Ge slower than Si in H₂O₂.", "H₃O⁺ has to stay beside the bond, and one of its own few waters attacks, so its barrier is probably higher than in a bath. ", "Water's own path also runs in such a bath, so a barrier above water's doesn't mean that this etchant slows the step."], "members": [{"member": "SiF₃–OSiH₃", "PBE0-D3(BJ)": 53.9, "r²SCAN-D4": 45.5, "LC-ωPBE-D3(BJ)": 53.7, "CCSD(T)": 66.9, "ωB97M-V in C-PCM": 68.6}, {"member": "Si(OSiH₃)F₂–OSiH₃", "ωB97M-V": 65.1, "PBE0-D3(BJ)": 65.5, "r²SCAN-D4": 62.3, "LC-ωPBE-D3(BJ)": 66.2, "ωB97M-V in C-PCM": 78.7}]}]}